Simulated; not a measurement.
{"material": "I-42m Cu₂CdGeTe₄(001) on F-43m InP(110)", "family": "junctions of semiconductors and insulators", "design": {"substrate": "InP", "film": "Cu2CdGeTe4", "fit": 1}, "method": "One abrupt interface between two stoichiometric slabs in vacuum, at 0 K, with the film strained to the substrate. Indices are on the axes of each space group's standard setting. Each crystal was relaxed beforehand in r²SCAN+rVV10 in VASP. The learned potential PET-MAD ranked its faces and endings, and with D3 chose the arrangement, and but for magnetic metals and some other magnets set the film's thinning and inner displacements and each slab's far face, which DFT holds as they are. r²SCAN+rVV10 in our DFT code (PAW, 480 eV, dipole correction) relaxed up to 6 Å on each side of the interface, and the same atoms of each slab alone, for up to three pairs of endings. The values are those of the pair with the highest work of separation less the cost of its two cuts, which is the potential's less what the bare slabs gain in DFT. Band edges are those of the unstrained bulk crystals in HSE06, plus any spin–orbit shift from r²SCAN in VASP, lined up by the atoms' potentials in each slab's middle, and followed to the interface along any field there.", "check_against_measurements": {"summary": "The valence offsets were compared with published measurements on 103 pairs, whatever face was measured, and the conduction offsets on 40, many of them derived from measured gaps. They were 0.91 and 0.93 eV off (root mean square). Half of the valence offsets were within 0.38 eV, but 19 missed by over 1 eV, and the worst by 3.9 eV. Sorted afterwards, those with a face that is said to be made neutral by a partly filled plane, or with a warning of a field, did no better than predicting no change, and those with a gap of over 6 eV were about 1.2 eV off. The work and the dipole are unchecked. About a fifth of the library was added after this comparison: most of its magnets, ordered alloys and semimetals, every crystal of over 24 atoms, and those with Pr, Nd or a noble gas.", "properties": {"valence offset": {"bar": "missed, with a mean error in a change of 0.92 eV, against a bar of 0.35 and 1.76 for predicting no change", "least_change_taken_as_resolved": "0.95 eV"}, "conduction offset": {"bar": "missed, with a mean error in a change of 0.70 eV, against a bar of 0.35 and 1.42 for predicting no change", "least_change_taken_as_resolved": "0.95 eV"}}}, "warnings": ["Spin–orbit coupling may close or invert Cu₂CdGeTe₄'s gap, which these edges don't allow for, so they may be out by a few tenths of an eV.", "Nothing tests how far the two crystals would react in time, or whether this interface could be grown. Other faces, endings or oxygen contents can give very different values."], "caution": "Some of these results are doubtful; see the notes after them.", "substrate": {"formula": "InP", "space_group": "F-43m", "lattice_lengths_A": [5.886, 5.886, 5.886], "face": "(110)", "cells_in_the_ending": 1, "outer_planes_before_relaxing": "InP, InP at 2.1 Å", "on_the_relaxed_bare_face": "each element's outermost atom lies at a depth of 0.0 Å for P and 0.7 Å for In", "hse06_gap_eV": 1.38, "r2scan_rvv10_gap_without_spin_orbit_coupling_eV": 1.06, "spin_orbit_coupling_included": true, "bare_ionisation_energy_eV": 5.62, "bare_electron_affinity_eV": 4.24}, "film": {"formula": "Cu2CdGeTe4", "space_group": "I-42m", "lattice_lengths_A": [6.153, 6.153, 11.938], "face": "(001)", "cells_in_the_ending": 1, "outer_planes_before_relaxing": "Cu, Te₂ at 1.3 Å, CdGe at 3.0 Å (the cut goes through a plane of Cu₂, and leaves it partly filled, with Cu)", "on_the_relaxed_bare_face": "each element's outermost atom lies at a depth of 0.0 Å for Cu, 0.1 Å for Te, 1.7 Å for Cd and 1.9 Å for Ge", "note": "The lattice lengths are the unstrained crystal's, and the bare levels the strained film's.", "hse06_gap_eV": 0.53, "r2scan_rvv10_gap_without_spin_orbit_coupling_eV": 0.16, "spin_orbit_coupling_included": true, "bare_ionisation_energy_eV": 4.79, "bare_electron_affinity_eV": 4.27}, "fit": "2 cells of Cu₂CdGeTe₄(001) on 3 of InP(110), with [010] along [001], in 73.5 Å² and 130 atoms; the film is strained by +1.5% and −4.3% in the plane and +2.1% along its normal", "values": {"valence_offset_eV": 0.8, "conduction_offset_eV": -0.05, "work_of_separation_J_per_m2": 0.56, "shortest_distance_across_A": 2.2, "interface_dipole_eV": -0.02, "alignment": "between types I and II, as the two conduction edges are nearly level"}, "standard_errors": {}, "definitions": {"valence_offset_eV": "The film's valence edge less the substrate's.", "conduction_offset_eV": "The film's conduction edge less the substrate's.", "work_of_separation_J_per_m2": "The energy to part the interface into two relaxed slabs, with the film still strained.", "shortest_distance_across_A": "The shortest distance between an atom of the substrate and one of the film.", "interface_dipole_eV": "How far joining raises the film's levels against the substrate's, from where a common vacuum level puts them."}, "search": ["the learned potential PET-MAD, with D3's dispersion, relaxed 32 placings, and has a work of separation of 0.54 J/m² for this one", "InP ends, before relaxing and in one cell of its face, in InP, InP at 2.1 Å", "Cu₂CdGeTe₄ ends, before relaxing and in one cell of its face, in Cu, Te₂ at 1.3 Å, CdGe at 3.0 Å (the cut goes through a plane of Cu₂, and leaves it partly filled, with Cu)"], "other_endings": [], "bonding": "shortest distance across 2.20 Å (Cu–P, the film's atom first); contacts within 1.17 times their covalent radii and 0.7 Å of both atoms' shortest: Cu–P 2.7 per nm² at 2.20–2.24 Å", "structure": {"cell_A": [[0.0, 5.886, 0.0], [-12.486, 0.0, 0.0], [0.0, 0.0, 60.48]], "symbols": "In P In P In P In P In P In P In P In P In P In P In P In P In P In P In P In P In P In P In P In P In P In P In P In P In P In P In P In P In P In P In P In P In P Cu Te Te Cd Ge Te Te Cu Cu Te Te Cd Ge Te Te Cu Cu Te Te Cd Ge Te Te Cu Cu Te Te Cd Ge Te Te Cu Cu Te Te Cd Ge Te Te Cu Cu Te Te Cd Ge Te Te Cu Cu Te Te Cd Ge Te Te Cu Cu Te Te Cd Ge Te Te Cu", "substrate_atoms": 66, "positions_from_the_learned_potential_A": [[-8.33, 5.47, 8.1], [-6.24, 4.23, 7.44], [-6.24, 2.93, 9.66], [-8.32, 1.47, 9.76], [-8.32, 5.87, 11.86], [-6.24, 4.38, 11.8], [-6.24, 2.94, 13.9], [-8.32, 1.47, 13.9], [-8.32, 0.0, 15.98], [-6.24, 4.41, 15.98], [-6.24, 2.94, 18.07], [-8.32, 1.47, 18.07], [-8.32, 0.0, 20.15], [-6.24, 4.41, 20.15], [-6.24, 2.94, 22.23], [-8.32, 1.47, 22.23], [-8.31, 0.02, 24.31], [-6.25, 4.39, 24.35], [-6.24, 2.95, 26.48], [-8.35, 1.53, 26.4], [-8.44, 5.62, 28.15], [-6.27, 4.4, 28.58], [-4.16, 5.47, 8.1], [-2.08, 4.23, 7.44], [-2.08, 2.93, 9.66], [-4.16, 1.47, 9.76], [-4.16, 5.87, 11.86], [-2.08, 4.38, 11.8], [-2.08, 2.94, 13.9], [-4.16, 1.47, 13.9], [-4.16, 0.0, 15.98], [-2.08, 4.41, 15.98], [-2.08, 2.94, 18.07], [-4.16, 1.47, 18.07], [-4.16, 0.0, 20.15], [-2.08, 4.41, 20.15], [-2.08, 2.94, 22.23], [-4.16, 1.47, 22.23], [-4.19, 5.88, 24.3], [-2.09, 4.43, 24.27], [-2.04, 2.9, 26.29], [-4.16, 1.48, 26.41], [-4.11, 5.66, 28.27], [-2.02, 4.28, 28.38], [-0.0, 5.47, 8.1], [-10.41, 4.23, 7.44], [-10.4, 2.93, 9.66], [-12.48, 1.47, 9.76], [-12.48, 5.87, 11.86], [-10.4, 4.38, 11.8], [-10.41, 2.94, 13.9], [0.0, 1.47, 13.9], [0.0, 0.0, 15.98], [-10.41, 4.41, 15.98], [-10.41, 2.94, 18.07], [0.0, 1.47, 18.07], [0.0, 0.0, 20.15], [-10.41, 4.41, 20.15], [-10.41, 2.94, 22.23], [0.0, 1.47, 22.23], [-12.47, 5.86, 24.28], [-10.39, 4.42, 24.3], [-10.45, 2.99, 26.4], [-12.46, 1.44, 26.37], [-12.43, 5.73, 28.33], [-10.45, 4.21, 28.62], [-4.42, 0.62, 53.04], [-12.26, 4.71, 52.92], [-2.8, 2.41, 52.92], [-1.31, 0.6, 51.33], [-4.42, 3.54, 51.21], [-12.15, 2.12, 49.58], [-2.95, 4.97, 49.58], [-1.3, 3.55, 48.23], [-4.43, 0.6, 48.19], [-2.77, 2.0, 46.83], [-12.32, 5.09, 46.83], [-4.43, 3.55, 45.16], [-1.3, 0.6, 45.16], [-2.77, 5.09, 43.49], [-12.32, 2.0, 43.49], [-4.42, 0.6, 42.13], [-1.3, 3.55, 42.1], [-12.14, 4.94, 40.74], [-2.96, 2.15, 40.74], [-1.3, 0.6, 39.07], [-4.42, 3.55, 39.07], [-12.13, 2.15, 37.4], [-2.96, 4.94, 37.4], [-1.3, 3.55, 36.04], [-4.43, 0.6, 36.01], [-2.76, 2.02, 34.66], [-12.28, 5.03, 34.58], [-4.55, 3.44, 32.98], [-1.33, 0.57, 33.0], [-3.0, 5.22, 31.47], [-12.38, 1.75, 31.1], [-1.54, 3.46, 30.39], [-10.66, 0.62, 53.04], [-6.01, 4.71, 52.92], [-9.05, 2.41, 52.92], [-7.55, 0.6, 51.33], [-10.67, 3.54, 51.21], [-5.9, 2.12, 49.58], [-9.19, 4.97, 49.58], [-7.54, 3.55, 48.23], [-10.67, 0.6, 48.19], [-9.01, 2.0, 46.83], [-6.08, 5.09, 46.83], [-10.67, 3.55, 45.16], [-7.55, 0.6, 45.16], [-9.01, 5.09, 43.49], [-6.08, 2.0, 43.49], [-10.67, 0.6, 42.13], [-7.55, 3.55, 42.1], [-5.89, 4.94, 40.74], [-9.2, 2.15, 40.74], [-7.55, 0.6, 39.07], [-10.67, 3.55, 39.07], [-5.89, 2.15, 37.4], [-9.2, 4.94, 37.4], [-7.54, 3.55, 36.04], [-10.67, 0.6, 36.01], [-9.06, 2.06, 34.63], [-6.07, 5.07, 34.71], [-10.71, 3.45, 32.76], [-7.54, 0.6, 33.09], [-9.03, 5.25, 31.36], [-6.0, 1.72, 31.33], [-7.13, 3.78, 30.57]], "relaxed_positions_A": [[-8.33, 5.47, 8.1], [-6.24, 4.23, 7.44], [-6.24, 2.93, 9.66], [-8.32, 1.47, 9.76], [-8.32, 5.87, 11.86], [-6.24, 4.38, 11.8], [-6.24, 2.94, 13.9], [-8.32, 1.47, 13.9], [-8.32, 0.0, 15.98], [-6.24, 4.41, 15.98], [-6.24, 2.94, 18.07], [-8.32, 1.47, 18.07], [-8.32, 0.0, 20.15], [-6.24, 4.41, 20.15], [-6.24, 2.94, 22.23], [-8.32, 1.47, 22.23], [-8.31, 0.02, 24.31], [-6.25, 4.39, 24.34], [-6.23, 2.97, 26.49], [-8.36, 1.56, 26.38], [-8.43, 5.63, 28.12], [-6.27, 4.43, 28.59], [-4.16, 5.47, 8.1], [-2.08, 4.23, 7.44], [-2.08, 2.93, 9.66], [-4.16, 1.47, 9.76], [-4.16, 5.87, 11.86], [-2.08, 4.38, 11.8], [-2.08, 2.94, 13.9], [-4.16, 1.47, 13.9], [-4.16, 0.0, 15.98], [-2.08, 4.41, 15.98], [-2.08, 2.94, 18.07], [-4.16, 1.47, 18.07], [-4.16, 0.0, 20.15], [-2.08, 4.41, 20.15], [-2.08, 2.94, 22.23], [-4.16, 1.47, 22.23], [-4.19, 5.89, 24.31], [-2.09, 4.43, 24.26], [-2.04, 2.91, 26.29], [-4.15, 1.49, 26.42], [-4.1, 5.65, 28.29], [-2.0, 4.27, 28.4], [-0.0, 5.47, 8.1], [-10.41, 4.23, 7.44], [-10.4, 2.93, 9.66], [-12.48, 1.47, 9.76], [-12.48, 5.87, 11.86], [-10.4, 4.38, 11.8], [-10.41, 2.94, 13.9], [0.0, 1.47, 13.9], [0.0, 0.0, 15.98], [-10.41, 4.41, 15.98], [-10.41, 2.94, 18.07], [0.0, 1.47, 18.07], [0.0, 0.0, 20.15], [-10.41, 4.41, 20.15], [-10.41, 2.94, 22.23], [0.0, 1.47, 22.23], [-12.47, 5.87, 24.29], [-10.39, 4.43, 24.29], [-10.46, 3.01, 26.41], [-12.46, 1.45, 26.37], [-12.41, 5.73, 28.33], [-10.43, 4.21, 28.63], [-4.42, 0.61, 53.07], [-12.26, 4.7, 52.95], [-2.81, 2.39, 52.95], [-1.31, 0.59, 51.36], [-4.43, 3.53, 51.24], [-12.15, 2.11, 49.61], [-2.95, 4.96, 49.61], [-1.31, 3.53, 48.26], [-4.43, 0.59, 48.22], [-2.78, 1.99, 46.86], [-12.33, 5.08, 46.86], [-4.43, 3.53, 45.19], [-1.31, 0.59, 45.19], [-2.77, 5.08, 43.52], [-12.33, 1.99, 43.52], [-4.43, 0.59, 42.16], [-1.31, 3.53, 42.13], [-12.14, 4.93, 40.77], [-2.96, 2.14, 40.77], [-1.31, 0.59, 39.1], [-4.43, 3.53, 39.1], [-12.14, 2.14, 37.43], [-2.96, 4.93, 37.43], [-1.31, 3.53, 36.07], [-4.43, 0.59, 36.03], [-2.76, 2.01, 34.7], [-12.28, 5.01, 34.62], [-4.57, 3.42, 33.04], [-1.33, 0.57, 33.04], [-2.98, 5.17, 31.53], [-12.39, 1.75, 31.09], [-1.54, 3.44, 30.39], [-10.66, 0.61, 53.07], [-6.02, 4.7, 52.95], [-9.05, 2.39, 52.95], [-7.55, 0.59, 51.36], [-10.67, 3.53, 51.24], [-5.91, 2.11, 49.61], [-9.2, 4.96, 49.61], [-7.55, 3.53, 48.26], [-10.67, 0.59, 48.22], [-9.02, 1.99, 46.86], [-6.08, 5.08, 46.86], [-10.67, 3.53, 45.19], [-7.55, 0.59, 45.19], [-9.02, 5.08, 43.52], [-6.08, 1.99, 43.52], [-10.67, 0.59, 42.16], [-7.55, 3.53, 42.13], [-5.9, 4.93, 40.77], [-9.21, 2.14, 40.77], [-7.55, 0.59, 39.1], [-10.67, 3.53, 39.1], [-5.9, 2.14, 37.43], [-9.21, 4.93, 37.43], [-7.55, 3.53, 36.07], [-10.67, 0.59, 36.03], [-9.07, 2.04, 34.66], [-6.09, 5.06, 34.75], [-10.72, 3.43, 32.79], [-7.56, 0.57, 33.12], [-9.03, 5.2, 31.39], [-6.01, 1.72, 31.37], [-7.12, 3.76, 30.54]], "largest_force_eV_per_A": 0.029}, "notes_on_the_results": {"known_limit": "Our DFT code often warns that a k-mesh, which is shifted off Γ, lacks the crystal's symmetry. For 107 bulk crystals with that warning, the HSE06 gaps were within 0.1 eV of VASP's. Its effect on the slabs is untested. ", "warnings": ["Cu₂CdGeTe₄'s bare levels, and so the dipole, are those of its partly filled plane, and may be far from a real surface's. So may the line-up, where the crystals hardly bond.", "Alone, the slab of Cu₂CdGeTe₄ has rearranged, moving an atom of Cu by 1.3 Å. Its bare levels are that slab's, and the work is measured against it."]}, "run_times": ["structure search with the learned potential PET-MAD and D3 (130 atoms): 203 s on 16 vCPUs (AMD EPYC).", "r²SCAN+rVV10 potentials and edges of a bulk crystal in our DFT code, 2 runs (2 to 8 atoms): 7 to 13 s each on 16 vCPUs (AMD EPYC, Intel Xeon).", "HSE06 band edges of a bulk crystal in our DFT code, 2 runs (2 to 8 atoms): 19 to 37 s each on 16 vCPUs (AMD EPYC, Intel Xeon).", "r²SCAN+rVV10 relaxation of a slab in our DFT code, 3 runs (64 to 130 atoms): 56 to 607 s each on 16 vCPUs (AMD EPYC, Intel Xeon).", "r²SCAN+rVV10 single point of a slab in our DFT code, 3 runs (64 to 130 atoms): 34 to 249 s each on 16 vCPUs (AMD EPYC, Intel Xeon)."]}